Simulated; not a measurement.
{"material": "I4/mcm Fe₂B(211) on Cmce BaB₂Se₆(001)", "family": "metals on semiconductors and insulators", "design": {"substrate": "BaB2Se6", "film": "Fe2B", "fit": 1}, "method": "One abrupt interface between two stoichiometric slabs in vacuum, at 0 K, with the film strained to the substrate. Indices are on the axes of each space group's standard setting. Each crystal was relaxed beforehand in r²SCAN+rVV10 in VASP. The learned potential PET-MAD ranked its faces and endings, and with D3 chose the arrangement, and but for magnetic metals and some other magnets set the film's thinning and inner displacements and each slab's far face, which DFT holds as they are. r²SCAN+rVV10 in our DFT code (PAW, 480 eV, dipole correction) relaxed up to 6 Å on each side of the interface, and the same atoms of each slab alone, for up to three pairs of endings. The values are those of the pair with the highest work of separation less the cost of its two cuts, which is the potential's less what the bare slabs gain in DFT. Band edges are those of the unstrained bulk crystals in HSE06, plus any spin–orbit shift from r²SCAN in VASP, lined up by the atoms' potentials in each slab's middle, and followed to the interface along any field there.", "check_against_measurements": {"summary": "The barriers were compared with published measurements on 249 pairs, whatever face was measured and with a pair's two barriers related by its measured gap, and were 0.45 eV off for electrons and 0.53 for holes (root mean square), with the largest misses on wide gaps. Their differences between two substrates under one metal beat predicting none, though for electrons only narrowly without the gaps of over 5 eV, but those between two metals on one substrate didn't: they were 0.44 eV off against 0.38, though 70% of those measured at 0.2 eV or more had the right sign. The works were compared with those of 62 pairs, mostly from liquid drops on ceramics or glass and then raised by 28% (the median by which the solid metals' calculated surface energies exceed their liquids' measured surface tensions), and were 0.76 J/m² too high on average, most of all on nitrides, SiC and diamond, and their differences were worse than predicting none (1.04 against 0.54 J/m²). The dipole is unchecked. Where two metals' barriers were calculated to differ by 0.65 eV or more, the measured difference was typically a third of that, so a ranking of metals is the calculation's, and may not hold in real contacts. The 25 electron barriers that were calculated at 0.6 eV or less, with 1.5 eV or more for holes, were 0.5 eV too low on average. About a fifth of the library was added after this comparison: most of its magnets, ordered alloys and semimetals, every crystal of over 24 atoms, and those with Pr, Nd or a noble gas. Eleven electron barriers with those metals, seven of them Cr's, were then 0.77 eV off, or 0.43 without Cr on BN, which was 2.2 eV too low. Three more were stopped unfinished.", "properties": {"electron barrier": {"bar": "missed, with an error in a change of substrate of 0.63 eV, against a bar of 0.40 and 1.31 for predicting no change", "least_change_taken_as_resolved": "0.65 eV"}, "hole barrier": {"bar": "missed, with an error in a change of substrate of 0.80 eV, against a bar of 0.40 and 1.71 for predicting no change", "least_change_taken_as_resolved": "0.8 eV"}}, "failed": {"a barrier's change between two metals on one substrate": "an error of 0.44 eV, against a bar of 0.40 and 0.38 for predicting no change", "work of separation": "an error in a change of 1.04 J/m², against a bar of 0.45 and 0.54 for predicting no change"}}, "known_limit": "Against measurements of liquid metals on crystals with a gap, this method's works of separation did worse than predicting no change. They are those of ideal, clean faces, and can be many times the measured ones, above all on diamond, SiC and nitrides.", "warnings": ["Nothing tests how far the two crystals would react in time, or whether this interface could be grown. Other faces, endings or oxygen contents can give very different values."], "caution": "Some of these results are doubtful; see the notes after them.", "substrate": {"formula": "BaB2Se6", "space_group": "Cmce", "lattice_lengths_A": [11.283, 7.697, 10.299], "face": "(001)", "cells_in_the_ending": 1, "outer_planes_before_relaxing": "Se, Se₂ at 0.5 Å, BaB₂ at 1.4 Å, Se₂ at 2.4 Å", "on_the_relaxed_bare_face": "each element's outermost atom lies at a depth of 0.0 Å for Se, 1.4 Å for B and 1.7 Å for Ba", "hse06_gap_eV": 2.59, "r2scan_rvv10_gap_without_spin_orbit_coupling_eV": 1.95, "spin_orbit_coupling_included": true, "bare_ionisation_energy_eV": 6.03, "bare_electron_affinity_eV": 3.44}, "film": {"formula": "Fe2B", "space_group": "I4/mcm", "lattice_lengths_A": [5.081, 5.081, 4.226], "face": "(211)", "cells_in_the_ending": 1, "outer_planes_before_relaxing": "FeB, Fe₂ at 0.5 Å, FeB at 0.9 Å, FeB at 2.1 Å", "on_the_relaxed_bare_face": "each element's outermost atom lies at a depth of 0.0 Å for B and 0.1 Å for Fe", "note": "The lattice lengths are the unstrained crystal's, and the bare levels the strained film's.", "bare_work_function_eV": 4.77}, "fit": "3 cells of Fe₂B(211) on 2 of BaB₂Se₆(001), with [01-1] along [1-10], in 86.8 Å² and 180 atoms; the film is strained by +3.4% and +2.8% in the plane and −3.4% along its normal", "values": {"electron_barrier_eV": 1.11, "hole_barrier_eV": 1.48, "work_of_separation_J_per_m2": 1.43, "shortest_distance_across_A": 2.05, "interface_dipole_eV": 0.22}, "standard_errors": {}, "definitions": {"electron_barrier_eV": "The substrate's conduction edge less the Fermi level.", "hole_barrier_eV": "The Fermi level less the substrate's valence edge.", "work_of_separation_J_per_m2": "The energy to part the interface into two relaxed slabs, with the film still strained.", "shortest_distance_across_A": "The shortest distance between an atom of the substrate and one of the film.", "interface_dipole_eV": "How far joining raises the film's levels against the substrate's, from where a common vacuum level puts them."}, "search": ["the learned potential PET-MAD, with D3's dispersion, relaxed 32 placings, and has a work of separation of 2.34 J/m² for this one", "BaB₂Se₆ ends, before relaxing and in one cell of its face, in Se, Se₂ at 0.5 Å, BaB₂ at 1.4 Å, Se₂ at 2.4 Å", "Fe₂B ends, before relaxing and in one cell of its face, in FeB, Fe₂ at 0.5 Å, FeB at 0.9 Å, FeB at 2.1 Å", "the potential has no spin, and was given Cr in place of Fe", "in the search, ferromagnetic Fe₂B kept its bulk's structure throughout"], "other_endings": [], "bonding": "shortest distance across 2.05 Å (B–Se, the film's atom first); contacts within 1.17 times their covalent radii and 0.7 Å of both atoms' shortest: B–Se 1.2 per nm² at 2.05 Å, Fe–Se 17.3 per nm² at 2.34–2.70 Å", "structure": {"cell_A": [[6.829, 0.0, 0.0], [-1.846, 12.717, 0.0], [0.0, 0.0, 44.8]], "symbols": "Se Se Se Ba B B Se Se Se Se Se Se Ba B B Se Se Se Se Se Se Ba B B Se Se Se Se Se Se Ba B B Se Se Se Se Se Se Ba B B Se Se Se Se Se Se Ba B B Se Se Se Se Se Se Ba B B Se Se Se Se Se Se Ba B B Se Se Se B Fe Fe Fe Fe B B Fe Fe Fe Fe B B Fe Fe Fe Fe B B Fe Fe Fe Fe B B Fe Fe Fe Fe B B Fe Fe Fe Fe B B Fe Fe Fe Fe B B Fe Fe Fe Fe B B Fe Fe Fe Fe B B Fe Fe Fe Fe B B Fe Fe Fe Fe B B Fe Fe Fe Fe B B Fe Fe Fe Fe B B Fe Fe Fe Fe B B Fe Fe Fe Fe B B Fe Fe Fe Fe B B Fe Fe Fe Fe B B Fe Fe Fe Fe B", "substrate_atoms": 72, "positions_from_the_learned_potential_A": [[4.14, 3.94, 6.87], [3.72, 0.76, 7.23], [0.42, 3.17, 7.23], [6.81, 0.02, 8.6], [5.67, 3.95, 8.23], [3.57, 2.52, 8.23], [5.94, 5.74, 9.16], [1.8, 2.91, 9.15], [4.98, 2.71, 9.76], [2.93, 5.71, 11.99], [1.15, 2.51, 12.46], [-0.26, 6.2, 12.46], [4.66, 3.18, 13.43], [1.43, 5.64, 13.43], [1.06, 0.72, 13.43], [1.34, 3.85, 14.4], [2.75, 0.15, 14.4], [6.39, 0.64, 14.87], [4.22, 3.82, 17.14], [3.51, 0.67, 17.61], [0.58, 3.33, 17.61], [0.0, 0.0, 18.58], [5.72, 3.9, 18.58], [3.6, 2.46, 18.58], [5.81, 5.69, 19.55], [1.91, 3.02, 19.55], [5.1, 2.54, 20.02], [5.21, 5.58, 23.65], [3.36, 2.91, 23.03], [1.98, 6.08, 22.49], [0.18, 3.23, 22.46], [3.38, 4.98, 23.14], [2.52, 1.38, 24.42], [4.03, 3.89, 26.07], [3.87, 0.41, 25.64], [0.66, 1.8, 25.24], [-0.2, 10.3, 6.87], [-0.62, 7.12, 7.23], [2.92, 9.53, 7.23], [2.47, 6.38, 8.6], [1.33, 10.31, 8.23], [-0.77, 8.87, 8.23], [1.6, 12.1, 9.16], [4.29, 9.27, 9.15], [0.64, 9.07, 9.76], [-1.41, 12.07, 11.99], [3.64, 8.86, 12.46], [2.23, 12.56, 12.46], [0.32, 9.54, 13.43], [3.92, 11.99, 13.43], [3.55, 7.08, 13.43], [3.84, 10.21, 14.4], [5.24, 6.51, 14.4], [2.05, 7.0, 14.87], [-0.12, 10.18, 17.14], [-0.83, 7.03, 17.61], [3.08, 9.69, 17.61], [2.49, 6.36, 18.58], [1.38, 10.26, 18.58], [-0.74, 8.82, 18.58], [1.47, 12.04, 19.55], [4.4, 9.38, 19.55], [0.76, 8.89, 20.02], [0.05, 12.65, 23.12], [5.32, 9.08, 23.05], [3.64, 12.59, 22.74], [2.02, 9.69, 23.44], [0.1, 0.1, 24.01], [5.56, 7.51, 24.04], [4.73, 11.39, 25.93], [0.18, 7.5, 25.56], [3.49, 8.01, 26.02], [3.41, 10.34, 37.93], [1.2, 0.23, 37.77], [3.44, 12.51, 37.45], [1.37, 11.09, 37.45], [-1.38, 10.66, 37.13], [3.24, 0.54, 36.97], [-0.0, 11.95, 36.0], [3.38, 10.31, 35.84], [0.64, 9.88, 35.52], [4.78, 12.7, 35.52], [2.04, 12.27, 35.19], [-1.4, 10.63, 35.03], [4.03, 9.32, 34.07], [-0.03, 11.92, 33.91], [4.06, 11.48, 33.59], [1.99, 10.07, 33.58], [-0.76, 9.64, 33.26], [2.02, 12.24, 33.1], [0.62, 10.92, 32.13], [4.0, 9.29, 31.97], [2.49, 0.38, 31.65], [-1.42, 11.68, 31.65], [2.66, 11.24, 31.33], [-0.78, 9.61, 31.17], [4.03, 12.53, 30.2], [0.59, 10.9, 30.04], [4.68, 10.46, 29.72], [3.84, 0.57, 29.71], [1.09, 0.13, 29.39], [2.64, 11.22, 29.23], [1.24, 9.9, 28.27], [4.01, 12.51, 28.1], [1.26, 12.07, 27.78], [-0.8, 10.66, 27.78], [3.28, 10.22, 27.46], [1.07, 0.11, 27.3], [4.64, 1.86, 37.93], [0.58, 4.46, 37.77], [4.67, 4.03, 37.45], [2.6, 2.62, 37.45], [-0.15, 2.18, 37.13], [2.63, 4.78, 36.97], [1.23, 3.47, 36.0], [4.61, 1.83, 35.84], [1.87, 1.4, 35.52], [6.02, 4.22, 35.52], [3.27, 3.79, 35.19], [-0.17, 2.15, 35.03], [5.26, 0.84, 34.07], [1.2, 3.44, 33.91], [5.29, 3.01, 33.59], [3.22, 1.59, 33.58], [0.47, 1.16, 33.26], [3.25, 3.76, 33.1], [1.85, 2.45, 32.13], [5.24, 0.81, 31.97], [1.87, 4.61, 31.65], [-0.19, 3.2, 31.65], [3.89, 2.77, 31.33], [0.45, 1.13, 31.17], [5.26, 4.05, 30.2], [1.82, 2.42, 30.04], [5.91, 1.98, 29.72], [3.22, 4.81, 29.71], [0.48, 4.37, 29.39], [3.87, 2.74, 29.23], [2.47, 1.42, 28.27], [5.24, 4.03, 28.1], [2.5, 3.59, 27.78], [0.43, 2.18, 27.78], [4.51, 1.74, 27.46], [0.45, 4.35, 27.3], [4.02, 6.1, 37.93], [-0.03, 8.7, 37.77], [4.05, 8.27, 37.45], [1.98, 6.85, 37.45], [-0.76, 6.42, 37.13], [2.01, 9.02, 36.97], [0.61, 7.71, 36.0], [4.0, 6.07, 35.84], [1.25, 5.64, 35.52], [5.4, 8.46, 35.52], [2.65, 8.03, 35.19], [-0.79, 6.39, 35.03], [4.64, 5.08, 34.07], [0.59, 7.68, 33.91], [4.67, 7.25, 33.59], [2.6, 5.83, 33.58], [-0.14, 5.4, 33.26], [2.63, 8.0, 33.1], [1.23, 6.69, 32.13], [4.62, 5.05, 31.97], [1.26, 8.85, 31.65], [-0.81, 7.44, 31.65], [3.27, 7.0, 31.33], [-0.17, 5.37, 31.17], [4.65, 8.29, 30.2], [1.21, 6.66, 30.04], [5.29, 6.22, 29.72], [2.61, 9.05, 29.71], [-0.14, 8.61, 29.39], [3.25, 6.98, 29.23], [1.85, 5.66, 28.27], [4.63, 8.27, 28.1], [1.88, 7.83, 27.78], [-0.19, 6.42, 27.78], [3.9, 5.98, 27.46], [-0.16, 8.59, 27.3]], "relaxed_positions_A": [[4.14, 3.94, 6.87], [3.72, 0.76, 7.23], [0.42, 3.17, 7.23], [6.81, 0.02, 8.6], [5.67, 3.95, 8.23], [3.57, 2.52, 8.23], [5.94, 5.74, 9.16], [1.8, 2.91, 9.15], [4.98, 2.71, 9.76], [2.93, 5.71, 11.99], [1.15, 2.51, 12.46], [-0.26, 6.2, 12.46], [4.66, 3.18, 13.43], [1.43, 5.64, 13.43], [1.06, 0.72, 13.43], [1.34, 3.85, 14.4], [2.75, 0.15, 14.4], [6.39, 0.64, 14.87], [4.22, 3.82, 17.14], [3.51, 0.67, 17.61], [0.58, 3.33, 17.61], [0.0, 0.0, 18.58], [5.72, 3.9, 18.58], [3.6, 2.46, 18.58], [5.81, 5.69, 19.55], [1.91, 3.02, 19.55], [5.1, 2.54, 20.02], [5.07, 5.66, 23.71], [3.31, 2.93, 23.01], [1.89, 6.09, 22.48], [0.09, 3.3, 22.51], [3.3, 5.01, 23.17], [2.52, 1.4, 24.36], [4.08, 3.88, 26.15], [3.89, 0.44, 25.59], [0.65, 1.79, 25.19], [-0.2, 10.3, 6.87], [-0.62, 7.12, 7.23], [2.92, 9.53, 7.23], [2.47, 6.38, 8.6], [1.33, 10.31, 8.23], [-0.77, 8.87, 8.23], [1.6, 12.1, 9.16], [4.29, 9.27, 9.15], [0.64, 9.07, 9.76], [-1.41, 12.07, 11.99], [3.64, 8.86, 12.46], [2.23, 12.56, 12.46], [0.32, 9.54, 13.43], [3.92, 11.99, 13.43], [3.55, 7.08, 13.43], [3.84, 10.21, 14.4], [5.24, 6.51, 14.4], [2.05, 7.0, 14.87], [-0.12, 10.18, 17.14], [-0.83, 7.03, 17.61], [3.08, 9.69, 17.61], [2.49, 6.36, 18.58], [1.38, 10.26, 18.58], [-0.74, 8.82, 18.58], [1.47, 12.04, 19.55], [4.4, 9.38, 19.55], [0.76, 8.89, 20.02], [0.04, 12.61, 23.11], [5.21, 9.07, 23.03], [3.64, 12.67, 22.81], [1.96, 9.72, 23.4], [0.12, -0.01, 24.14], [5.16, 7.64, 24.36], [4.77, 11.23, 25.71], [0.12, 7.65, 25.51], [3.6, 7.9, 25.91], [3.43, 10.35, 37.98], [1.22, 0.24, 37.82], [3.46, 12.52, 37.5], [1.39, 11.1, 37.5], [-1.35, 10.67, 37.18], [3.27, 0.55, 37.02], [0.02, 11.96, 36.05], [3.41, 10.32, 35.89], [0.66, 9.89, 35.57], [4.81, 12.71, 35.57], [2.06, 12.28, 35.24], [-1.38, 10.64, 35.08], [4.05, 9.33, 34.12], [-0.0, 11.93, 33.96], [4.08, 11.49, 33.64], [2.01, 10.08, 33.63], [-0.73, 9.64, 33.31], [2.04, 12.25, 33.15], [0.64, 10.93, 32.18], [4.05, 9.31, 31.96], [2.54, 0.37, 31.67], [-1.41, 11.72, 31.65], [2.66, 11.25, 31.33], [-0.7, 9.69, 31.2], [3.95, 12.44, 30.07], [0.65, 10.9, 29.94], [4.74, 10.43, 29.68], [3.83, 0.63, 29.63], [1.05, 0.12, 29.49], [2.75, 11.3, 29.17], [1.1, 9.78, 28.01], [4.09, 12.48, 27.93], [1.28, 12.05, 27.66], [-0.77, 10.72, 27.65], [3.18, 10.13, 27.37], [1.16, 0.14, 27.49], [4.66, 1.87, 37.98], [0.61, 4.47, 37.82], [4.69, 4.04, 37.5], [2.62, 2.63, 37.5], [-0.12, 2.19, 37.18], [2.65, 4.79, 37.02], [1.25, 3.48, 36.05], [4.64, 1.84, 35.89], [1.9, 1.41, 35.57], [6.04, 4.23, 35.57], [3.3, 3.8, 35.24], [-0.15, 2.16, 35.08], [5.29, 0.85, 34.12], [1.23, 3.45, 33.96], [5.31, 3.02, 33.64], [3.24, 1.6, 33.63], [0.5, 1.17, 33.31], [3.27, 3.77, 33.15], [1.87, 2.46, 32.18], [5.3, 0.81, 31.95], [1.92, 4.61, 31.68], [-0.17, 3.24, 31.68], [3.91, 2.76, 31.39], [0.58, 1.25, 31.25], [5.23, 3.98, 30.18], [1.9, 2.42, 30.01], [5.98, 1.93, 29.71], [3.24, 4.89, 29.69], [0.48, 4.34, 29.54], [4.02, 2.85, 29.31], [2.32, 1.32, 28.17], [5.4, 4.06, 28.07], [2.48, 3.51, 27.86], [0.42, 2.16, 27.63], [4.35, 1.82, 27.47], [0.54, 4.3, 27.51], [4.05, 6.11, 37.98], [-0.01, 8.71, 37.82], [4.08, 8.28, 37.5], [2.01, 6.86, 37.5], [-0.74, 6.43, 37.18], [2.04, 9.03, 37.02], [0.64, 7.72, 36.05], [4.03, 6.08, 35.89], [1.28, 5.65, 35.57], [5.43, 8.47, 35.57], [2.68, 8.04, 35.24], [-0.76, 6.4, 35.08], [4.67, 5.09, 34.12], [0.61, 7.69, 33.96], [4.7, 7.26, 33.64], [2.63, 5.84, 33.63], [-0.12, 5.41, 33.31], [2.66, 8.01, 33.15], [1.26, 6.7, 32.18], [4.68, 5.07, 31.98], [1.3, 8.86, 31.66], [-0.78, 7.49, 31.67], [3.3, 7.02, 31.38], [-0.06, 5.48, 31.24], [4.62, 8.24, 30.16], [1.28, 6.66, 29.99], [5.37, 6.2, 29.72], [2.59, 9.12, 29.64], [-0.13, 8.59, 29.41], [3.4, 7.09, 29.31], [1.69, 5.48, 28.14], [4.7, 8.26, 28.07], [1.89, 7.71, 27.85], [-0.19, 6.35, 27.61], [3.7, 5.97, 27.48], [-0.11, 8.65, 27.28]], "largest_force_eV_per_A": 0.066}, "notes_on_the_results": {"warnings": ["The joined cell has rearranged, moving an atom of Se in BaB₂Se₆ by 3.1 Å, and another search could end elsewhere.", "The crystals have begun to react or mix, and the values include that. These atoms have lost at least half of their shortest bonds to their own crystal, and are bonded to the other: 2 Se of BaB₂Se₆ (from B to Fe)."]}, "run_times": ["structure search with the learned potential PET-MAD and D3 (180 atoms): 406 s on 16 vCPUs (Intel Xeon).", "r²SCAN+rVV10 potentials and edges of a bulk crystal in our DFT code (18 atoms): 7 s on 16 vCPUs (AMD EPYC).", "HSE06 band edges of a bulk crystal in our DFT code (18 atoms): 23 s on 16 vCPUs (Intel Xeon).", "r²SCAN+rVV10 relaxation of a slab in our DFT code, 2 runs (180 atoms): 1,614 to 3,838 s each on 60 vCPUs (Intel Xeon).", "r²SCAN+rVV10 single point of a slab in our DFT code (180 atoms): 765 s on 60 vCPUs (Intel Xeon).", "r²SCAN+rVV10 relaxation of a slab in our DFT code, 2 runs (72 to 108 atoms): 196 to 949 s each on 16 vCPUs (Intel Xeon).", "r²SCAN+rVV10 single point of a slab in our DFT code, 2 runs (72 to 108 atoms): 176 to 618 s each on 16 vCPUs (Intel Xeon).", "r²SCAN+rVV10 relaxation of a slab in our DFT code, with no result as it stopped with an error, 4 runs: 574 to 1,028 s each on 16 vCPUs (Intel Xeon)."]}